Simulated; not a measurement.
{"series": "Competing phases: perovskite ATiO₃ with 4 Pb for A in 8 formula units, with its cations in a quasi-random order, stress-free", "what_changes": "A", "about": "These values are gathered from the members' own records, and the series may have further members that aren't given here. A pair of members is compared in the methods that have both. The methods disagree on it if two put it in opposite orders, each by more than any stated margin, and it's otherwise too close to tell if one is within that margin. Signs are counted likewise. A percentage is null where the mean size is within the margin. Agreement between methods doesn't show that they're right.", "quantities": [{"quantity": "its energy over the compounds into which it could split, in meV per formula unit", "methods_and_checks": ["DFT in VASP at 0 K, in small ordered cells, from structures that the learned potential PET-MAD proposed. Each functional has its own relaxations, but for HSE06, which is on the r²SCAN+rVV10 structures. For such cells it has no check against measurements. A doped cell is one arrangement in one shape of cell, either of which can decide the sign of a change."], "members": [{"member": "Ba", "note": "As the cell repeats, its added Pb atoms form an endless network of sites under 4 Å apart.", "r²SCAN+rVV10": 13.6, "PBEsol": 10.3, "LDA": 7.5, "HSE06": 22.4}, {"member": "Ca", "note": "As the cell repeats, its added Pb atoms form an endless network of sites under 4 Å apart. The functionals end in different forms of the perovskite cell, whose framework's bonds number 48 in r²SCAN+rVV10, 40 in PBEsol and 48 in the LDA. "}, {"member": "Sr", "note": "As the cell repeats, its added Pb atoms form an endless network of sites under 4 Å apart.", "r²SCAN+rVV10": 18.8, "PBEsol": 16.3, "LDA": 15.3, "HSE06": 33.9}]}]}